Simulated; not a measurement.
{"formula": "Hf4AlSn", "space_group": "I422", "property": "orbital make-up of the electronic states", "method": {"name": "r²SCAN, with Löwdin's projections of the states", "program": "our DFT code", "known_error": "In our tests on 61 crystals, our DFT code and VASP agreed within 0.05 eV on a centre and 1 point on a share nine times in ten, but another choice of orbitals often changes a share by 10 to 60% of itself, and typically moves a centre by 0.1 eV, or by 0.3 for an early metal's d and 0.7 for a metal's p."}, "notes": ["Our DFT code projects the states on free atoms' orbitals, made orthogonal by Löwdin's method, and our own script averages over energy, so counts and shares are approximate.", "A shell's centre is the mean energy of the middle 80% of its filled states, over all its element's atoms, and its marks are the means around their 10% and 90% points. Its count includes its share of the bonds, so a formally empty shell has one too.", "Energies are from the Fermi level, and states are counted down to −17 eV. A shell may have gaps between its marks, so its centre is a mean and needn't be a level. Weight in a distant band can pull a mark far out, and the centre too.", "Densities of states are of both spins, and are converged to about 5%, except beside narrow peaks and in dips. Those at the Fermi level are averaged over about 0.1 eV, so beside a steep edge they take in its tail.", "The rest of the states lies in shells that aren't named, such as most elements' outer s, or in no orbital, as between the atoms. Most metals' empty p shells aren't projected on, so their neighbours' counts and shares take in part of that weight.", "These states are calculated without spin–orbit coupling, which would split Hf 5d and Sn 5p."], "structure": {"cell": {"a": 6.858, "c": 5.391}, "sites": [["Hf", "8j", 0.1505, 0.6505, 0.25], ["Al", "2a", 0, 0, 0], ["Sn", "2b", 0, 0, 0.5]], "relaxed_in": "r²SCAN", "starting_structure": "a guess, made by putting other elements into a known structure and scaling its cell"}, "values": {"filled_shells": {"Hf 5d": {"electrons_per_atom": 3.0, "centre_eV": -1.29, "lower_mark_eV": -4.1, "upper_mark_eV": -0.3}, "Al 3p": {"electrons_per_atom": 2.5, "centre_eV": -2.45, "lower_mark_eV": -6.8, "upper_mark_eV": -0.5}, "Sn 5s": {"electrons_per_atom": 1.2, "centre_eV": -8.28, "lower_mark_eV": -9.5, "upper_mark_eV": -3.5}, "Sn 5p": {"electrons_per_atom": 3.0, "centre_eV": -3.14, "lower_mark_eV": -5.9, "upper_mark_eV": -0.9}}, "states_at_the_fermi_level_per_eV_per_atom": 0.55, "mean_states_per_eV_per_atom_in_ranges_from_the_fermi_level": {"−1.5 to 0 eV": 1.2, "−0.3 to 0 eV": 0.72, "0 to 0.3 eV": 0.42, "0 to 1.5 eV": 0.46}, "shares_at_the_fermi_level_percent": {"Hf 5d": 81, "Al 3p": 7, "Sn 5p": 4, "the rest": 7}, "states_at_the_fermi_level_per_eV_per_atom_of_its_element": {"Hf 5d": 0.67, "Al 3p": 0.24, "Sn 5s": 0.007, "Sn 5p": 0.12}}, "ground_state": {"method": "r²SCAN", "program": "our DFT code", "energy_above_hull_meV_per_atom": 29, "magnetic_order": "none"}, "notes_on_the_results": {"notes": ["Within 1.5 eV of the Fermi level the density of states, per eV and atom and averaged over about 0.1 eV, is highest (1.79) at −0.75 eV. It stays above half of that from −1.33 to −0.28 eV. Within 1.5 eV of the Fermi level it is lowest (0.30) at +0.30 eV."]}, "run_times": {"this_property": ["Our DFT code, r²SCAN single point with density of states (6 atoms, 9×9×9 k-mesh, 16×16×16 k-mesh for the density of states): 29 s on 16 vCPUs (AMD EPYC)."]}}